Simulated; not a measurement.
{"property": "local vibrational modes of a defect", "host": "α-quartz SiO₂", "formula": "SiO2", "defect": "an interstitial N", "symbol": "N_i", "charge": "0", "space_group_of_the_host": "P3_221", "series": ["Local modes of an interstitial atom in α-quartz SiO₂", "Local modes of N_i in α-quartz SiO₂, by charge", "Local modes of N_i(0) across hosts"], "method": "Every value is calculated by DFT, and not measured, in the plane-wave PAW program VASP 6.6.1, and is in the meta-GGA r²SCAN unless it's under another method's name. The cell has 72 sites, on the lattice of r²SCAN in our DFT code, with one mean-value k-point, a cutoff of 500 eV and the PAW files N_GW_new, O_GW_new and Si. Each run began with a rough one in PBEsol. The form and spin that it starts from were the lowest at this charge in HSE06, in a search of many sites, shapes and spins in our DFT code, in which this charge is stable for some Fermi levels. That leaves out states whose carrier spreads into the host's bands. Such a search misses a lower form in about 4% of cases. r²SCAN relaxed that start, and moved the light atom (N#1) by ±0.02 Å along three axes. The other force constants began as the perfect supercell's in r²SCAN, with guessed springs for new bonds. Those that a local mode needs were then calculated, by further moves along it, until at least 95% of it lay along calculated moves. That analysis is by our own code. To compare methods, the screened hybrid HSE06 and the GGAs PBEsol and RPBE were each set to relax the defect in that cell, and to move it there along the highest of those modes, up to three (only the highest of a degenerate set), allowing for a small change in their shape. All keep that one lattice. Each method's own would change its values. There is no dispersion term, spin–orbit coupling, temperature or zero-point expansion of the lattice.", "lab_check": "For modes of heavier atoms, r²SCAN passed a check against 45 measured lines in semiconductors, with none in an oxide. It found no mode for one. Its harmonic values of the rest were 2.0% off on average and 9% at worst, and its changes between defects in one host were 8% off, with the right sign in 269 of the 270 that were over 3%. HSE06 was about 2% off, and PBEsol and RPBE 3 to 4% too low. Over both H and heavier atoms, 45 isotope shifts were 4.6% off. Most of the measured lines were read in abstracts, reviews and tables, and no mode in a gap of the host's bands was among them.", "known_error": "In 95 defects in oxides, nitrides and other crystals with wide gaps, a cell of about twice this size changed local modes by 0.5% on average and 2.6% at most, but for one that relaxed otherwise. A 2×2×2 k-mesh changed those of about 120 defects by 0.2% on average and 3% at most. Harder PAW files at 950 eV changed 115 defects' modes by 0.5% on average and 7% at most. Moving every atom changed three defects' by at most 0.2%. A mode near a band's edge can count as local in one cell and not in another, and one can be missed if it's weakly localised, above all in a gap, or if it lies mostly on a displaced neighbour. Under 1,000 cm⁻¹ HSE06's values, which come from its forces, are now and then rough. ", "definitions": "A local mode here lies outside the perfect crystal's phonon bands (over 1% above their top, or in a gap and 2.5% clear of them), and has at least 30% of its kinetic energy on the light atoms and their neighbours. The defect's other atoms may have modes of their own, which are given apart, and only where they were calculated and lie over 2% above the bands. The point group is that of the atoms within about 3 Å of the defect, to 0.05 Å. Modes that it makes degenerate are given as one, at their mean, since the cell's shape and its k-points can split them, and can lower the point group too. Wavenumbers are harmonic unless they're called anharmonic, and are for each element's commonest isotope. Whether a mode shows in infrared absorption or Raman scattering isn't calculated. A light atom's force constants and own wavenumbers are with every other atom held, along its three principal axes, and aren't lines of a spectrum. Its quartiles are those of the wavenumbers among which its kinetic energy along that axis is shared once all atoms move. Inside the host's bands these are rough, since they rest mostly on the perfect crystal's force constants, and are no sharp lines. A small v is a vacancy.", "notes": ["In its shape's description a list of an atom's neighbours stops at twelve, so more can lie within its range of lengths."], "structure_in_r²SCAN": {"shape": "One N lies on a 2-fold site of O, with 1 O at 1.32 Å and 2 Si at 1.74 Å. One O lies between the sites, with 1 N at 1.32 Å, 4 Si at 2.43 to 2.98 Å and 7 O at 2.54 to 2.96 Å. Those two atoms are 1.32 Å apart.", "point_group": "C1", "atoms_Å": {"N#1": "0.000 0.000 0.000", "O#2": "0.549 1.110 -0.446", "Si#3": "1.115 -0.582 1.200", "Si#4": "-1.547 -0.351 -0.722"}, "largest_force_left_eV/Å": 0.005}, "electrons_in_r²SCAN": {"net_spin_μB": 1, "moments_in_the_atoms'_spheres_μB": {"N#1": 0.26, "O#2": 0.5}, "least_gap_within_one_spin_at_the_k_point_eV": 2.46, "energies_of_other_net_spins_above_it_unrelaxed_eV": {"3 μB": 6.27}}, "top_of_the_host's_phonon_bands_in_r²SCAN": "1226 cm⁻¹, from the force constants of a perfect cell of 144 sites. Those lack the long-range field of the longest longitudinal optical waves, which may lie higher, or in a gap. Without that field a gap among the optical bands can also close, and a mode in it then isn't listed.", "local_modes": [{"r²SCAN_wavenumber_cm⁻¹": 1280, "degeneracy": 1, "lies": "4% above the host's phonon bands, but so near them that the longest longitudinal optical waves, which the cell lacks, may reach it", "motion": "It mainly stretches O#2–N#1.", "shares_of_its_kinetic_energy": {"N#1": 0.53, "O#2": 0.46}, "moves_for_a_longest_of_1": {"N#1": "-0.50 -0.82 0.28", "O#2": "0.37 0.73 -0.30"}, "changes_of_bonds_with_those_moves": {"N#1–O#2": 1.87, "N#1–Si#3": -0.14, "N#1–Si#4": -0.53}, "direction_of_N#1's_move": "74° from the c axis", "isotopes_in_r²SCAN": [{"change": "¹⁵N in place of ¹⁴N at N#1", "wavenumber_cm⁻¹": 1257, "shift_cm⁻¹": -22.5}, {"change": "¹⁸O in place of ¹⁶O at O#2", "wavenumber_cm⁻¹": 1247, "shift_cm⁻¹": -32.8}], "by_method_cm⁻¹": {"r²SCAN": 1280, "HSE06": 1361, "PBEsol": 1282, "RPBE": 1252}, "methods'_range_as_%_of_their_mean": 8.4}], "light_atoms_in_r²SCAN": [{"atom": "N#1", "neighbours_Å": {"O#2": 1.317, "Si#3": 1.739, "Si#4": 1.743}, "principal_axes": [{"axis": "0.84 0.52 0.16", "force_constant_eV/Å²": 50.1, "own_wavenumber_cm⁻¹": 986, "quartiles_cm⁻¹": [450, 1040, 1280]}, {"axis": "-0.28 0.67 -0.69", "force_constant_eV/Å²": 45.0, "own_wavenumber_cm⁻¹": 935, "quartiles_cm⁻¹": [420, 1040, 1060]}, {"axis": "0.47 -0.53 -0.70", "force_constant_eV/Å²": 6.68, "own_wavenumber_cm⁻¹": 360, "quartiles_cm⁻¹": [230, 380, 430]}]}], "bonds_by_method_Å": {"N#1–O#2": {"r²SCAN": 1.317, "HSE06": 1.301, "PBEsol": 1.313, "RPBE": 1.324}}, "host_crystal": {"primitive_cell_Å": ["4.9192 0.0000 0.0000", "-2.4596 4.2602 0.0000", "0.0000 0.0000 5.4160"], "supercell_matrices": {"72 sites": [[-1, -2, -1], [1, 2, -1], [2, 0, -1]]}}, "run_times": ["r²SCAN relaxation, force constants and local modes, in VASP, in the small cell (73 atoms): 2,693 s on 16 vCPUs (AMD EPYC).", "HSE06 relaxation and displacements, in VASP, in the small cell (73 atoms): 1,865 s on 32 vCPUs (AMD EPYC).", "PBEsol relaxation and displacements, in VASP, in the small cell (73 atoms): 494 s on 16 vCPUs (AMD EPYC).", "RPBE relaxation and displacements, in VASP, in the small cell (73 atoms): 590 s on 16 vCPUs (Intel Xeon).", "r²SCAN single point at another spin, in VASP, in the small cell (73 atoms): 203 s on 16 vCPUs (AMD EPYC)."]}